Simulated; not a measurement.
{"series": "Pairs of Si on a site of B with a defect on a site of B in zinc-blende BAs, at the charge 0", "what_changes": "the partner", "about": "These values are gathered from the members' own records, and the series may have further members that aren't given here. A pair of members is compared in the methods that have both. The methods disagree on it if two put it in opposite orders, each by more than any stated margin, and it's otherwise too close to tell if one is within that margin. Signs are counted likewise. A percentage is null where the mean size is within the margin. Agreement between methods doesn't show that they're right.", "quantities": [{"quantity": "the relaxation volume, in Å³", "methods_and_checks": ["Plane-wave PAW DFT, from supercells' stresses, with each method on its own lattice. Against measurements, and as a share of their mean size, HSE06 missed the volumes of 12 dopants in Si, Ge, GaAs and diamond by 20% on average, the pressure shifts of 16 levels in Si, Ge, GaAs and InP by 19%, and the traceless dipoles of 6 defects in Si and diamond by 26%, with every clear sign right. Most of those levels' shifts are largely the band's own. No other host was checked, and so no oxide or nitride."], "members": [{"member": "As on a site of B", "HSE06": 30.0, "DD-r²SCAN": 30.4, "r²SCAN": 30.8}, {"member": "Be on a site of B", "HSE06": 18.9, "DD-r²SCAN": 19.1, "r²SCAN": 19.2}, {"member": "Si on a site of B", "HSE06": 25.7, "DD-r²SCAN": 25.9, "r²SCAN": 26.1}, {"member": "a vacancy of B", "HSE06": 11.2, "DD-r²SCAN": 11.5, "r²SCAN": 11.6}], "agreement": {"margin": 0.7, "all methods": {"on_each_member's_sign": {"agree": 4, "disagree": 0}, "on_each_pair's_order": {"agree": 6, "disagree": 0}}, "DD-r²SCAN against HSE06": {"on_each_member's_sign": {"agree": 4, "disagree": 0}, "on_each_pair's_order": {"agree": 6, "disagree": 0}, "mean_difference": 0.275, "mean_absolute_difference_as_percent_of_the_mean_size": 1.3, "mean_absolute_difference_in_changes_between_members_as_percent_of_their_mean_size": 1.1}, "r²SCAN against HSE06": {"on_each_member's_sign": {"agree": 4, "disagree": 0}, "on_each_pair's_order": {"agree": 6, "disagree": 0}, "mean_difference": 0.475, "mean_absolute_difference_as_percent_of_the_mean_size": 2.2, "mean_absolute_difference_in_changes_between_members_as_percent_of_their_mean_size": 2.4}}}]}